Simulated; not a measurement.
{"formula": "BaIn7", "space_group": "P4/mmm", "property": "orbital make-up of the electronic states", "method": {"name": "r²SCAN, with Löwdin's projections of the states", "program": "our DFT code", "known_error": "In our tests on 61 crystals, our DFT code and VASP agreed within 0.05 eV on a centre and 1 point on a share nine times in ten, but another choice of orbitals often changes a share by 10 to 60% of itself, and typically moves a centre by 0.1 eV, or by 0.3 for an early metal's d and 0.7 for a metal's p."}, "notes": ["Our DFT code projects the states on free atoms' orbitals, made orthogonal by Löwdin's method, and our own script averages over energy, so counts and shares are approximate.", "A shell's centre is the mean energy of the middle 80% of its filled states, over all its element's atoms, and its marks are the means around their 10% and 90% points. Its count includes its share of the bonds, so a formally empty shell has one too.", "Energies are from the Fermi level, and states are counted down to −17 eV. A shell may have gaps between its marks, so its centre is a mean and needn't be a level. Weight in a distant band can pull a mark far out, and the centre too.", "Densities of states are of both spins, and are converged to about 5%, except beside narrow peaks and in dips. Those at the Fermi level are averaged over about 0.1 eV, so beside a steep edge they take in its tail.", "The rest of the states lies in shells that aren't named, such as most elements' outer s, or in no orbital, as between the atoms. Most metals' empty p shells aren't projected on, so their neighbours' counts and shares take in part of that weight.", "The empty d shell of Ba is projected on for the shares, and not for the counts.", "The d shell of Ba is wide enough to take in part of the neighbours' states, so its weight at the Fermi level can be too high.", "These states are calculated without spin–orbit coupling, which would split Ba 5p and In 5p."], "values": {"filled_shells": {"Ba 5p": {"electrons_per_atom": 6.0, "centre_eV": -14.57, "lower_mark_eV": -14.7, "upper_mark_eV": -14.5}, "In 5s": {"electrons_per_atom": 1.1, "centre_eV": -5.63, "lower_mark_eV": -8.7, "upper_mark_eV": -2.0}, "In 5p": {"electrons_per_atom": 2.1, "centre_eV": -3.14, "lower_mark_eV": -7.5, "upper_mark_eV": -0.7}}, "states_at_the_fermi_level_per_eV_per_atom": 0.31, "mean_states_per_eV_per_atom_in_ranges_from_the_fermi_level": {"−1.5 to 0 eV": 0.38, "−0.3 to 0 eV": 0.28, "0 to 0.3 eV": 0.33, "0 to 1.5 eV": 0.46}, "shares_at_the_fermi_level_percent": {"In 5p": 66, "In 5s": 21, "Ba 5d": 10, "the rest": 3}, "states_at_the_fermi_level_per_eV_per_atom_of_its_element": {"Ba 5d": 0.25, "In 5s": 0.075, "In 5p": 0.24}}, "structure": {"cell": {"a": 5.255, "c": 8.631}, "sites": [["Ba", "1a", 0, 0, 0], ["In", "1b", 0, 0, 0.5], ["In", "2h", 0.5, 0.5, 0.1634], ["In", "4i", 0, 0.5, 0.3225]], "relaxed_in": "r²SCAN", "starting_structure": "a guess, made by putting other elements into another crystal's structure, and relaxing or resizing it with learned potentials"}, "ground_state": {"method": "r²SCAN", "program": "our DFT code", "energy_above_hull_meV_per_atom": 0, "magnetic_order": "none"}, "notes_on_the_results": {"notes": ["Within 1.5 eV of the Fermi level the density of states, per eV and atom and averaged over about 0.1 eV, is highest (0.67) at the lower end of that range. Within 1.5 eV of the Fermi level it is lowest (0.25) at −0.80 eV."]}, "run_times": {"this_property": ["Our DFT code, r²SCAN single point with density of states, 2 runs (8 atoms, 196 k-points, 1,352-point k-mesh for the density of states): 13 to 15 s each on 16 vCPUs (AMD EPYC).", "Of these, the runs added for the analysis of the shells (methods run: r²SCAN) used 3.5 vCPU-minutes.", "Of these, the runs added for the analysis of the Fermi level (methods run: r²SCAN) used 4.0 vCPU-minutes.", "A calculation may also rest on runs that weren't added for it."]}}